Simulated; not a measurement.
{"series": "Adsorption of the compounds MF3 on bare anatase TiO₂(101)", "what_changes": "the central atom M", "about": "These values are gathered from the members' own records, and the series may have further members that aren't given here. A pair of members is compared in the methods that have both. The methods disagree on it if two put it in opposite orders, each by more than any stated margin, and it's otherwise too close to tell if one is within that margin. Signs are counted likewise. A percentage is null where the mean size is within the margin. Agreement between methods doesn't show that they're right.", "quantities": [{"quantity": "adsorption energy, in eV", "methods_and_checks": ["Plane-wave PAW DFT, with one adsorbate in a periodic slab's cell. A learned potential proposed the poses, r²SCAN+rVV10 relaxed the best, and the other functionals took its lowest structure, which they relaxed again on metals and left as it was elsewhere, so another form may be lower in them. Each value is for the lowest structure found in which the adsorbate stays whole, counted from the clean slab and the free adsorbate, and is negative for binding. A member that reacted in every start, or in effect in its lowest structure, is missing. Reactions weren't searched for and no barrier was calculated, so a member with no remark on a lower product may be only metastable too. Members can also differ in their cell, as each one's coverage shows, and unlike surfaces in their slab's thickness and in how fully they're ended."], "members": [{"member": "BF3", "note": "0.9 per nm²; F bonded to the surface's Ti at 2.03 Å; its class is unchecked against measurements", "r²SCAN+rVV10": -1.16, "rev-vdW-DF2": -0.91, "RPBE-D3": -0.66, "HSE06-D3": -1.12, "ωB97M-V": -1.11}, {"member": "NF3", "note": "0.9 per nm²; N bonded to the surface's Ti at 2.52 Å; the search also met a lower product of a reaction, at -4.71 eV in r²SCAN+rVV10; its class is unchecked against measurements", "r²SCAN+rVV10": -0.44, "rev-vdW-DF2": -0.3, "RPBE-D3": -0.16, "HSE06-D3": -0.35, "ωB97M-V": -0.43}, {"member": "ClF3", "note": "0.9 per nm²; F bonded to the surface's Ti at 2.18 Å; the search also met a lower product of a reaction, at -1.39 eV in r²SCAN+rVV10; its class is unchecked against measurements", "r²SCAN+rVV10": -1.21, "rev-vdW-DF2": -1.1, "RPBE-D3": -0.71, "HSE06-D3": -0.79, "ωB97M-V": -0.72}], "agreement": {"margin": 0.05, "all methods": {"on_each_member's_sign": {"agree": 3, "disagree": 0}, "on_each_pair's_order": {"agree": 2, "disagree": 1}}, "rev-vdW-DF2 against r²SCAN+rVV10": {"on_each_member's_sign": {"agree": 3, "disagree": 0}, "on_each_pair's_order": {"agree": 2, "disagree": 0, "too_close_to_tell": 1}, "mean_difference": 0.167, "mean_absolute_difference_as_percent_of_the_mean_size": 17.8, "mean_absolute_difference_in_changes_between_members_as_percent_of_their_mean_size": 18.2}, "RPBE-D3 against r²SCAN+rVV10": {"on_each_member's_sign": {"agree": 3, "disagree": 0}, "on_each_pair's_order": {"agree": 2, "disagree": 0, "too_close_to_tell": 1}, "mean_difference": 0.427, "mean_absolute_difference_as_percent_of_the_mean_size": 45.6, "mean_absolute_difference_in_changes_between_members_as_percent_of_their_mean_size": 28.6}, "HSE06-D3 against r²SCAN+rVV10": {"on_each_member's_sign": {"agree": 3, "disagree": 0}, "on_each_pair's_order": {"agree": 2, "disagree": 0, "too_close_to_tell": 1}, "mean_difference": 0.183, "mean_absolute_difference_as_percent_of_the_mean_size": 19.6, "mean_absolute_difference_in_changes_between_members_as_percent_of_their_mean_size": 49.4}, "ωB97M-V against r²SCAN+rVV10": {"on_each_member's_sign": {"agree": 3, "disagree": 0}, "on_each_pair's_order": {"agree": 2, "disagree": 0, "too_close_to_tell": 1}, "mean_difference": 0.183, "mean_absolute_difference_as_percent_of_the_mean_size": 19.6, "mean_absolute_difference_in_changes_between_members_as_percent_of_their_mean_size": 62.3}}}]}